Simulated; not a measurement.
{"property": "energy of a planar fault in a random alloy", "host": "Cu", "host_structure": "fcc", "alloy": "Cu(1−x)Pt(x) at x = 0.25", "fault": "midpoint of the slip by 1/6[1 1 -2] on (1 1 1)", "series": ["The midpoint of the slip by 1/6[1 1 -2] on (1 1 1) in fcc Cu(1−x)Pt(x)"], "definition": "The energy is the excess over the same cell before it slips, for each unit of area. The midpoint lies at or near the top of the slip's barrier. It's the mean over six planes, each slipped in turn, with no atoms changing places, and so with no segregation. The alloy is taken as random, in the host's structure, and needn't be stable so.", "method": "r²SCAN, with plane waves and PAW, in a leaning periodic cell of 72 atoms with no vacuum, and one fault in its 13 Å. The cell is a special quasirandom one of our own making, with as many guests in each plane, annealed so that their pairs, and the changes in those on slipping, are near a random alloy's. Its volume and atoms were relaxed. After each slip the atoms and the cell's height relaxed again, with each atomic plane's centre held sideways. The plane waves faded out smoothly about a cutoff of 570 eV, with Gaussian smearing of 0.2 eV, and energies are taken to zero width. It was relaxed on 3×3×2 k-points, and its energy is on 6×6×4. The DFT code's search for lower electronic states ran on each final structure, on the coarser mesh, and included magnetic ones. PBEsol and RPBE repeated every slip as single points on r²SCAN's structures, at 360 and 360 eV. The structures were scaled by 0.997 for PBEsol and 1.027 for RPBE, which brings the pure host to that functional's own volume. There is no spin–orbit coupling, and no vibration or temperature. r²SCAN took 3 such cells, from different seeds, and the energy is their mean. The other methods took the first alone, and add r²SCAN's change from that to the mean. The details below are the first's.", "known_errors": "The energy of slip hasn't been checked against measurements. Denser k-meshes moved three metallic alloys' energies by about 2 mJ/m² or less, which is up to a third of a small one. Six pure metals in this short cell were within 3 mJ/m² of their own records, which is 16% for Ag. Dilute cells from different seeds can be alike, and then understate the error. ", "fault_energy_mJ_per_m2": {"r2SCAN": 184, "PBEsol": 193, "RPBE": 165}, "agreement": "The methods agree on the sign. They span 28, or 15% of their mean size.", "by_cell_r2SCAN_mJ_per_m2": [180, 187, 184], "by_slip_mJ_per_m2": {"r2SCAN": [167, 187, 202, 140, 168, 216], "PBEsol": [176, 194, 209, 155, 180, 221], "RPBE": [152, 169, 177, 130, 149, 190]}, "standard_deviation_of_single_slips_r2SCAN_mJ_per_m2": 27.5, "at_the_fault_r2SCAN": {"on_the_coarser_mesh_mJ_per_m2": 177, "expansion_along_the_normal_ang": 0.05, "bonds_across_a_plane": {"Cu–Cu": {"count": 16.0, "mean_ang": 2.608}, "Cu–Pt": {"count": 12.2, "mean_ang": 2.67}, "Pt–Pt": {"count": 2.2, "mean_ang": 2.77}}}, "before_the_slip_r2SCAN": {"a_ang": 3.691, "a_over_the_host's": 1.0321, "bonds_in_the_cell": {"Cu–Cu": {"count": 242.0, "mean_ang": 2.592}, "Cu–Pt": {"count": 164.0, "mean_ang": 2.622}, "Pt–Pt": {"count": 26.0, "mean_ang": 2.71}}, "mean_bader_charges_e": {"Pt": -0.52, "Cu": 0.17}, "cell_ang": [[7.829, -4.52, 0.0], [0.0, 9.04, 0.0], [0.0, 0.0, 12.784]], "atoms_ang": ["Pt 1.222 0.751 1.128", "Pt 2.659 3.067 1.074", "Cu 3.941 0.785 1.044", "Cu 5.256 3.042 1.030", "Cu 6.535 0.788 1.008", "Cu -0.064 7.547 1.020", "Cu 1.320 5.254 1.048", "Cu 2.566 -1.557 1.073", "Cu 3.959 5.262 1.101", "Pt 5.304 -1.513 1.059", "Cu 6.502 -3.801 1.082", "Cu 0.024 3.044 1.085", "Cu 2.574 1.551 3.251", "Cu 3.939 3.827 3.225", "Pt 5.187 1.603 3.196", "Cu 6.536 3.840 3.197", "Pt 0.041 6.056 3.090", "Cu 1.254 -0.691 3.217", "Cu 2.648 5.976 3.167", "Pt 3.846 -0.746 3.185", "Cu 5.262 -3.037 3.208", "Cu 6.535 -0.760 3.178", "Cu -0.023 1.543 3.250", "Cu 1.350 3.747 3.195", "Cu -0.003 0.057 5.326", "Cu 1.364 2.225 5.319", "Cu 2.613 0.055 5.340", "Cu 3.909 2.291 5.356", "Cu 5.181 0.014 5.322", "Cu 6.502 2.308 5.324", "Pt 0.019 4.440 5.264", "Pt 1.331 6.832 5.309", "Cu 2.660 4.479 5.335", "Pt 3.999 -2.324 5.370", "Cu 5.252 4.477 5.329", "Cu 6.561 -2.326 5.314", "Cu 1.351 0.747 7.423", "Cu 2.657 3.062 7.423", "Cu 3.870 0.796 7.406", "Cu 5.167 3.058 7.476", "Pt 6.431 0.775 7.459", "Pt -0.030 7.626 7.511", "Cu 1.327 5.281 7.473", "Cu 2.607 -1.512 7.437", "Cu 3.914 5.247 7.495", "Cu 5.238 -1.556 7.451", "Cu 6.463 -3.771 7.464", "Pt 0.060 2.934 7.471", "Pt 2.585 1.612 9.550", "Cu 3.928 3.814 9.587", "Cu 5.210 1.552 9.621", "Cu 6.479 3.765 9.635", "Cu -0.033 6.028 9.586", "Cu 1.264 -0.742 9.592", "Cu 2.591 5.987 9.539", "Pt 3.893 -0.780 9.495", "Cu 5.236 -3.085 9.577", "Pt 6.576 -0.799 9.678", "Cu -0.027 1.425 9.619", "Cu 1.335 3.836 9.610", "Cu -0.060 -0.028 11.718", "Cu 1.265 2.285 11.718", "Pt 2.600 0.025 11.729", "Cu 3.962 2.291 11.706", "Cu 5.234 0.025 11.732", "Cu 6.471 2.249 11.711", "Cu -0.019 4.466 11.775", "Pt 1.207 6.697 11.700", "Cu 2.599 4.463 11.685", "Pt 3.941 -2.383 11.705", "Cu 5.240 4.451 11.717", "Cu 6.573 -2.349 11.742"]}, "run_times": ["r²SCAN relaxation of the perfect crystal, in the DFT code (1 atoms): 12 s on 8 vCPUs (AMD EPYC).", "r²SCAN relaxation and single point of the perfect alloy, in the DFT code, 3 runs (72 atoms): 850 to 1,415 s each on 16 vCPUs (AMD EPYC).", "r²SCAN relaxation and single point of the alloy, slipped on one plane, in the DFT code, 18 runs (72 atoms): 680 to 977 s each on 16 vCPUs (AMD EPYC).", "PBEsol search for the perfect crystal's volume, in the DFT code (1 atoms): 4 s on 8 vCPUs (AMD EPYC).", "PBEsol single points on r²SCAN's structures, in the DFT code, 7 runs (72 atoms): 183 to 240 s each on 16 vCPUs (AMD EPYC).", "RPBE search for the perfect crystal's volume, in the DFT code (1 atoms): 6 s on 8 vCPUs (AMD EPYC).", "RPBE single points on r²SCAN's structures, in the DFT code, 7 runs (72 atoms): 178 to 232 s each on 16 vCPUs (AMD EPYC)."]}